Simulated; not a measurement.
{"formula": "MgGa2Te4", "space_group": "R-3m", "property": "infrared spectrum", "method": {"name": "r²SCAN+rVV10, from the harmonic vibrations at Γ and the Born charges, with the response to a field in r²SCAN", "program": "dft", "known_error": "In our tests of r²SCAN on 200 measured infrared and Raman lines of 41 crystals, half of the frequencies were within 1.6% and nine in ten within 7%, soft ones worst, but no intensity was compared with a measurement."}, "notes": ["By symmetry, the optical modes are 3A1g + 3Eg, seen in Raman spectra alone; and 3A2u + 3Eu, seen in infrared spectra alone.", "Only a few kinds of bond are examined in naming a mode's motion, so it may also stretch others.", "The lines are at their harmonic, transverse frequencies. Stability away from Γ wasn't calculated. Intensities are areas, averaged over directions and for a mole of the formula as it's written. A relative one has the largest as 100, and is null where symmetry forbids the line. Brackets give the direction of the field that is absorbed. Only the main shares of the kinetic energy are given.", "The remaining notes are on the crystal's structure and ground state.", "With spin–orbit coupling a gap in r²SCAN+rVV10 is usually too narrow, so it needn't be nearer the real one than the gap without."], "caution": "Some of these results are doubtful; see the notes after them.", "structure": {"cell": {"a": 4.217, "c": 41.854}, "sites": [["Mg", "3a", 0, 0, 0], ["Ga", "6c", 0, 0, 0.2365], ["Te", "6c", 0, 0, 0.1251], ["Te", "6c", 0, 0, 0.2969]], "relaxed_in": "r²SCAN+rVV10", "starting_structure": "a guess, made by putting other elements into a known structure and scaling its cell"}, "values": {"infrared_active_lines": 6, "strongest_line_cm-1": null}, "ground_state": {"method": "r²SCAN+rVV10", "program": "dft", "energy_above_hull_meV_per_atom": 27, "magnetic_order": "none"}, "notes_on_the_results": {"notes": ["In r²SCAN+rVV10 the least direct gap is only 0.29 eV, under our limit of 0.3 eV, below which the response to a field may not be converged. So the spectrum's numbers are only as calculated, and none but the number of lines counts as a value.", "The second strongest line, at 161 cm⁻¹, is 90% as strong as the strongest, so a small error could make them change places.", "The Born charges, as means over directions and each element's atoms, are 2.23 for Mg, 2.42 for Ga and −1.77 for Te. A line's dipole needn't follow from the mean Born charges, since their principal values run from −2.47 to −0.81 for Te.", "Spin–orbit coupling closes the gap in r²SCAN+rVV10, so these values, which leave it out, may be far off.", "The remaining notes are on the crystal's structure and ground state.", "The crystal lies 27 meV per atom above another structure of this formula, one built by analogy with a form of ZnGa₂Te₄, in space group I-4.", "In r²SCAN+rVV10, a gap as narrow as this crystal's is often half the real one, or less."]}, "run_times": {"this_property": ["r²SCAN+rVV10 finite-difference Γ-point phonons with their ground state (7 atoms, 196 k-points): 37 s on 16 vCPUs (Intel Xeon).", "r²SCAN DFPT permittivity and Born charges with their ground state (7 atoms, 196 k-points, further k-points of its own for the field's response): 60 s on 16 vCPUs (Intel Xeon).", "Together these used 26 vCPU-minutes."]}}